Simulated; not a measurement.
{"reaction": "Ru(C2H5)Cp(CO)2 + HN(CH3)2 → Ru(N(CH3)2)Cp(CO)2 + C2H6", "what": "Protolysis in the gas: the N(CH3)2 of HN(CH3)2 takes the place of C2H5 on Ru, and that leaves with its H.", "abbreviations": {"Cp": "cyclopentadienyl, C5H5"}, "about": "One reaction of two uncharged molecules in the gas. The first is a precursor for atomic layer or chemical vapour deposition, a fragment of one or the product of its earlier exchanges, and the other a co-reactant, etchant, by-product or radical that it may meet. Such reactions run where doses overlap, and are only analogues of those on a surface. The reaction was listed by rule, so the same pair may react faster in another way, and its molecules may never have been made. Each is taken as a monomer, though some, such as BH3 and many of Al's, dimerise. Formulas show which atoms are joined, and no multiple bonds.", "method": {"program": "PySCF 2.15.1, in Gaussian basis sets with density fitting. Elements beyond Kr have scalar-relativistic core potentials, and lighter ones no relativity.", "search": "The learned potential OrbMol-v2 searched each molecule's shapes, conformers and spins. It sought the path from random guesses with the bonds half made, and by drawing the free molecules together, and followed each saddle down on both sides. Isomers of one complex are taken to interconvert freely.", "structures": "The lowest few forms of each molecule and the lowest path's saddles were relaxed in ωB97X-D3(BJ), in def2-TZVP with def2-SVP on C and H. So were that path's intermediates, and the reactants' complex and the deepest one where the potential binds them by over 34 kJ/mol, in one whole spin. That functional also gave the harmonic vibrations (by finite differences), the dipoles, the Mayer bond orders and the Hirshfeld charges, whose free atoms are spherical, spin-restricted Hartree–Fock ones.", "energies": "Single points on those structures in def2-TZVPD, with no counterpoise correction. ωB97M-V is the main method, and each molecule has the spin that is lowest in it. Open shells are unrestricted, and so is a singlet saddle, pair's complex or molecule with a partly filled d shell, where ωB97X-D3(BJ) finds that lower. Those states were tested for stability only in that functional, from which the others start. The d⁰ molecules of Cr, Ru and Os were tested too, unless a doubt says otherwise, but are taken as open shells only where all four functionals prefer that by 8 kJ/mol or more, since exact exchange favours it. Other singlet molecules are restricted and untested. r²SCAN has no exact exchange, and usually puts barriers too low. Spin–orbit coupling is left out, but for the levels of free O, OH and halogen atoms, which are from separate first-order PBE0 runs in our DFT code.", "thermal_terms": "Ideal gases at 1 bar, of rigid rotors with unscaled harmonic vibrations, each in one conformer. The entropy of modes under about 100 cm⁻¹ is damped by Grimme's formula. All the methods share these terms."}, "known_errors": ["Against measurements on small molecules, ωB97M-V missed three of our five marks. Its reaction enthalpies are off by 7 kJ/mol on average (8%) in 27 cases with no transition metal, which passed, and by 20 (24%) in 14 with one, which missed. Its 16 rates of abstraction are off threefold on average, which passed. Its 12 other rates are off twentyfold, and their changes between like cases by 106%, which missed. The worst are its only two of transition metals: Ti(NMe2)4 with NH3 is ten million times too slow, for no known reason, and Fe(CO)4 with H2, which changes spin, 20,000 times too fast. Its 20 activation energies are off by 7 kJ/mol (42%), which missed. In that order CCSD(T), which lacks that Ti case, is off by 6%, 16%, elevenfold, eightfold and 21%. Four more cases have no calculated rate. Nearly all the rates are of silanes and germanes, and none is of Mo, W, Ru, Rh or Ir, nor of an exchange between centres, a silylation, an addition to an oxo or a transfer of O.", "In 47 random cases with a rate, most of them small, a separate search from other random starts gave one over ten times higher in 1 (2%), by 300,000 times, and over ten times lower in 2.", "DFT refines only the potential's lowest saddle for a stage, unless that fails. "], "molecules": {"Ru(C2H5)Cp(CO)2": {"spin": "singlet", "reacting_bonds": ["Ru–C 2.13 Å, order 0.91"], "charges_e": ["Ru +0.33"], "dipole_D": 2.94, "symmetry_number": 1}, "HN(CH3)2": {"spin": "singlet", "reacting_bonds": ["H–N 1.01 Å, order 0.98"], "dipole_D": 1.07, "symmetry_number": 1}, "Ru(N(CH3)2)Cp(CO)2": {"spin": "singlet", "reacting_bonds": ["Ru–N 2.07 Å, order 0.82"], "charges_e": ["Ru +0.38"], "dipole_D": 3.09, "symmetry_number": 1}, "C2H6": {"spin": "singlet", "reacting_bonds": ["H–C 1.10 Å, order 0.98"], "dipole_D": 0.0, "symmetry_number": 6}}, "reaction_enthalpy_at_298_K_kJ_mol": {"ωB97M-V": 17.7, "PW6B95-D3(BJ)": 14.4, "PBE0-D3(BJ)": 18.7, "r²SCAN-D4": 7.3, "range": "11.4 kJ/mol, 78% of their mean size", "signs": "agree"}, "of_which_zero_point_kJ_mol": -4.3, "reaction_entropy_at_298_K_J_mol_K": -23.9, "ωB97M-V_reaction_free_energy_at_1_bar_kJ_mol": {"100 °C": 26.7, "200 °C": 29.2, "300 °C": 31.7, "400 °C": 34.2}, "run_times": ["search over shapes, conformers and spins, with the learned potential OrbMol-v2, 4 runs (8 to 24 atoms): 12 to 269 s each on 4 vCPUs (AMD EPYC).", "ωB97X-D3(BJ) relaxations and vibrations, and single points in four functionals, in PySCF (22 atoms): 4,046 s on 8 vCPUs (AMD EPYC).", "ωB97X-D3(BJ) relaxations and vibrations, and single points in four functionals, in PySCF, 2 runs (8 to 10 atoms): 34 to 95 s each on 4 vCPUs (AMD EPYC).", "ωB97X-D3(BJ) relaxations and vibrations, and single points in four functionals, in PySCF (24 atoms): 2,848 s on 16 vCPUs (AMD EPYC).", "search for a reaction's path, with the learned potential OrbMol-v2, 3 runs (32 atoms): 1,902 to 3,262 s each on 16 vCPUs (AMD EPYC).", "ωB97X-D3(BJ) saddle search and vibrations, and single points in four functionals, in PySCF (32 atoms): 3,170 s on 16 vCPUs (AMD EPYC)."]}